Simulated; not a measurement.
{"series": "Adsorption of ammonia and the primary amines, RNH2, on TiN(111), with a full layer of O in the places of the next N, beyond DFT", "what_changes": "the group R", "about": "These values are gathered from the members' own records, and the series may have further members that aren't given here. A pair of members is compared in the methods that have both. The methods disagree on it if two put it in opposite orders, each by more than any stated margin, and it's otherwise too close to tell if one is within that margin. Signs are counted likewise. A percentage is null where the mean size is within the margin. Agreement between methods doesn't show that they're right.", "quantities": [{"quantity": "adsorption energy, in eV", "methods_and_checks": ["Plane-wave PAW DFT, with one adsorbate in a periodic slab's cell. A learned potential proposed the poses, r²SCAN+rVV10 relaxed the best, and the other functionals took its lowest structure, which they relaxed again on metals and left as it was elsewhere, so another form may be lower in them. Each value is for the lowest structure found in which the adsorbate stays whole, counted from the clean slab and the free adsorbate, and is negative for binding. A member that reacted in every start, or in effect in its lowest structure, is missing. Reactions weren't searched for and no barrier was calculated, so a member with no remark on a lower product may be only metastable too. Members can also differ in their cell, as each one's coverage shows, and unlike surfaces in their slab's thickness and in how fully they're ended. The methods beyond DFT are single points on r²SCAN+rVV10's structures. The RPA takes the whole slab and PBEsol's orbitals, and rSE adds renormalised single excitations. A CCSD(T)-corrected value is RPA+rSE's on the slab, or failing that r²SCAN+rVV10's, plus CCSD(T)'s difference from it on a capped cluster."], "members": [{"member": "NH3", "note": "1.1 per nm²; N bonded to the surface's Ti at 2.21 Å; in r²SCAN+rVV10 its class is unchecked against measurements; its own record has a doubt; in RPA its class is unchecked against measurements", "RPA": -0.58, "r²SCAN+rVV10": -0.7, "rev-vdW-DF2": -0.61, "vdW-DF2": -1.09, "RPBE": -0.47}, {"member": "aniline", "note": "1.1 per nm²; C bonded to the surface's Ti at 2.45 Å, hydrogen-bonded, with 3 Ti–N bonds of the slab opened; in r²SCAN+rVV10 its class is unchecked against measurements; in RPA its class is unchecked against measurements", "RPA": -0.73, "r²SCAN+rVV10": -0.92, "rev-vdW-DF2": -0.77, "vdW-DF2": -1.12}], "agreement": {"margin": 0.05, "all methods": {"on_each_member's_sign": {"agree": 2, "disagree": 0}, "on_each_pair's_order": {"agree": 0, "disagree": 0, "too_close_to_tell": 1}}, "r²SCAN+rVV10 against RPA": {"on_each_member's_sign": {"agree": 2, "disagree": 0}, "on_each_pair's_order": {"agree": 1, "disagree": 0}, "mean_difference": -0.155, "mean_absolute_difference_as_percent_of_the_mean_size": 23.7, "mean_absolute_difference_in_changes_between_members_as_percent_of_their_mean_size": 46.7}, "rev-vdW-DF2 against RPA": {"on_each_member's_sign": {"agree": 2, "disagree": 0}, "on_each_pair's_order": {"agree": 1, "disagree": 0}, "mean_difference": -0.035, "mean_absolute_difference_as_percent_of_the_mean_size": 5.3, "mean_absolute_difference_in_changes_between_members_as_percent_of_their_mean_size": 6.7}, "vdW-DF2 against RPA": {"on_each_member's_sign": {"agree": 2, "disagree": 0}, "on_each_pair's_order": {"agree": 0, "disagree": 0, "too_close_to_tell": 1}, "mean_difference": -0.45, "mean_absolute_difference_as_percent_of_the_mean_size": 68.7, "mean_absolute_difference_in_changes_between_members_as_percent_of_their_mean_size": 80.0}}}]}